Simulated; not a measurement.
{"formula": "AgGaP2O7", "space_group": "P2_1/c", "property": "band gap", "method": {"name": "HSE06, without phonons or spin–orbit coupling, but for the values that name the coupling", "program": "dft", "known_error": "In our tests on crystals other than halides to which it gave 4 to 6 eV, HSE06 missed 14 measured band gaps by 0.4 eV on average, nearly always too narrow, and 28 edges of absorption by as much, either way."}, "structure": {"cell": {"a": 7.037, "b": 9.907, "c": 8.049, "beta": 109.22}, "sites": [["Ag", "4e", 0.1639, 0.1826, 0.0599], ["Ga", "4e", 0.233, 0.6053, 0.2608], ["P", "4e", 0.1412, 0.59, 0.8259], ["P", "4e", 0.461, 0.6427, 0.6966], ["O", "4e", 0.0182, 0.0272, 0.2224], ["O", "4e", 0.0733, 0.7233, 0.7273], ["O", "4e", 0.1431, 0.5973, 0.0113], ["O", "4e", 0.3178, 0.621, 0.5128], ["O", "4e", 0.3333, 0.0802, 0.7696], ["O", "4e", 0.3662, 0.564, 0.8263], ["O", "4e", 0.4809, 0.7094, 0.2573]], "relaxed_in": "r²SCAN", "starting_structure": "a guess, made by putting other elements into another crystal's structure, and relaxing or resizing it with learned potentials"}, "values": {"band_gap_eV": 4.94, "gap_type": "direct", "valence_top_at": "Γ", "conduction_bottom_at": "Γ", "least_direct_gap_eV": 4.94, "band_gap_with_spin_orbit_eV": 4.87}, "ground_state": {"method": "r²SCAN", "program": "dft", "energy_above_hull_meV_per_atom": 0, "band_gap_eV": 3.53, "magnetic_order": "none"}, "notes_on_the_results": {"notes": ["The gap with spin–orbit coupling is HSE06's, less the 0.07 eV that the coupling takes from the gap in r²SCAN on this structure."]}, "run_times": {"this_property": ["HSE06 single point with band energies (44 atoms, 12 k-points, bands at 7 k-points): 48 s on 16 vCPUs (AMD EPYC).", "r²SCAN+SOC single point with band energies (44 atoms, 20 k-points, with a search for the band edges over many further k-points): 34 s on 16 vCPUs (AMD EPYC).", "Together these used 22 vCPU-minutes.", "Of these, the runs added for a study of the band edges with spin–orbit coupling (methods run: r²SCAN+SOC) used 9.1 vCPU-minutes.", "A calculation may also rest on runs that weren't added for it."]}}